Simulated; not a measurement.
{"formula": "Cs2CrTe3O12", "space_group": "R-3m", "property": "Bader charges", "method": {"name": "r²SCAN, with Bader's analysis of the density", "program": "our DFT code", "known_error": "In our tests on over 100 crystals, our DFT code's and VASP's mean charges of an element differed by 0.01 e in the median, and by about 0.3 e at most, in perchlorates, where our DFT code's match a calculation with all the electrons."}, "notes": ["Sites are numbered by element in the order of the structure's list, and are given only where an element's atoms differ by 0.05 e or more.", "A Bader charge is not an oxidation state: in a salt it's usually smaller, and in an alloy it also counts how the atoms share the space.", "Our own script averages the atoms' charges, and gives any maximum of the density on a bond between two like atoms of a non-metal or metalloid to those atoms.", "The values leave out spin–orbit coupling.", "The remaining notes are on the crystal's structure and ground state.", "r²SCAN can choose the wrong magnetic order, or give one to a crystal that really has none."], "caution": "The crystal's structure or ground state is in some doubt; see the notes after the results.", "values": {"mean_charges_e": {"Cs": 0.91, "Cr": 2.15, "Te": 3.48, "O": -1.2}, "charges_of_unlike_sites_e": {"O1": -1.16, "O2": -1.25}, "mean_basin_volumes_Å3": {"Cs": 32.7, "Cr": 6.8, "Te": 8.5, "O": 13.4}}, "structure": {"cell": {"a": 7.207, "c": 17.225}, "sites": [["Cs", "6c", 0, 0, 0.3708], ["Cr", "3a", 0, 0, 0], ["Te", "9d", 0.5, 0, 0.5], ["O", "18h", 0.127, 0.873, 0.9386], ["O", "18h", 0.1303, 0.8697, 0.1933]], "relaxed_in": "r²SCAN", "starting_structure": "a guess, made by putting other elements into another crystal's structure, and relaxing or resizing it with learned potentials"}, "ground_state": {"method": "r²SCAN", "program": "our DFT code", "energy_above_hull_meV_per_atom": 0, "magnetic_order": "antiferromagnetic"}, "notes_on_the_results": {"notes": ["The remaining notes are on the crystal's structure and ground state.", "In its magnetic order, a distortion strains the crystal by up to 0.4% and shifts atoms by up to 0.03 Å, which is averaged out in the structure that is given.", "Without a U, the gap in r²SCAN of a compound with moments on an open d shell can be several times too narrow."]}, "run_times": {"this_property": ["Our DFT code, r²SCAN single point with Bader charges (36 atoms, 81 k-points, spin-polarised): 2.1 min on 16 vCPUs (Intel Xeon)."]}}